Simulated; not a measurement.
{"reaction": "Rh(MeCp)(chd) + CH3 → Rh(cyclo[CH2CHCHCHCHCH])(MeCp) + CH4", "what": "Abstraction in the gas: CH3 takes H from C.", "abbreviations": {"MeCp": "methylcyclopentadienyl, C6H7", "chd": "1,3-cyclohexadiene, C6H8"}, "about": "One reaction of two uncharged molecules in the gas. The first is a precursor for atomic layer or chemical vapour deposition, a fragment of one or the product of its earlier exchanges, and the other a co-reactant, etchant, by-product or radical that it may meet. Such reactions run where doses overlap, and are only analogues of those on a surface. The reaction was listed by rule, so the same pair may react faster in another way, and its molecules may never have been made. Each is taken as a monomer, though some, such as BH3 and many of Al's, dimerise. Formulas show which atoms are joined, and no multiple bonds.", "method": {"program": "PySCF 2.15.1, in Gaussian basis sets with density fitting. Elements beyond Kr have scalar-relativistic core potentials, and lighter ones no relativity.", "search": "The learned potential OrbMol-v2 searched each molecule's shapes, conformers and spins. It sought the path from random guesses with the bonds half made, and by drawing the free molecules together, and followed each saddle down on both sides. Isomers of one complex are taken to interconvert freely.", "structures": "The lowest few forms of each molecule and the lowest path's saddles were relaxed in ωB97X-D3(BJ), in def2-TZVP with def2-SVP on C and H. So were that path's intermediates, and the reactants' complex and the deepest one where the potential binds them by over 34 kJ/mol, in one whole spin. That functional also gave the harmonic vibrations (by finite differences), the dipoles, the Mayer bond orders and the Hirshfeld charges, whose free atoms are spherical, spin-restricted Hartree–Fock ones.", "energies": "Single points on those structures in def2-TZVPD, with no counterpoise correction. ωB97M-V is the main method, and each molecule has the spin that is lowest in it. Open shells are unrestricted, and so is a singlet saddle, pair's complex or molecule with a partly filled d shell, where ωB97X-D3(BJ) finds that lower. Those states were tested for stability only in that functional, from which the others start. The d⁰ molecules of Cr, Ru and Os were tested too, unless a doubt says otherwise, but are taken as open shells only where all four functionals prefer that by 8 kJ/mol or more, since exact exchange favours it. Other singlet molecules are restricted and untested. r²SCAN has no exact exchange, and usually puts barriers too low. Spin–orbit coupling is left out, but for the levels of free O, OH and halogen atoms, which are from separate first-order PBE0 runs in our DFT code.", "thermal_terms": "Ideal gases at 1 bar, of rigid rotors with unscaled harmonic vibrations, each in one conformer. The entropy of modes under about 100 cm⁻¹ is damped by Grimme's formula. All the methods share these terms.", "rates": "Transition-state theory from the free reactants over each saddle, with Eckart's tunnelling. That is in series with their meeting, as hard spheres 5 Å across, and with the products' parting, by detailed balance with such a meeting (or for a single product, with its falling apart at kT/h). They're forward rates, in the limit of high pressure, with any complex in a steady state. An error of 10 kJ/mol changes one eightfold at 300 °C. The shared entropies' error can be tenfold too, and isn't in the spread."}, "known_errors": ["Against measurements on small molecules, ωB97M-V missed three of our five marks. Its reaction enthalpies are off by 7 kJ/mol on average (8%) in 27 cases with no transition metal, which passed, and by 20 (24%) in 14 with one, which missed. Its 16 rates of abstraction are off threefold on average, which passed. Its 12 other rates are off twentyfold, and their changes between like cases by 106%, which missed. The worst are its only two of transition metals: Ti(NMe2)4 with NH3 is ten million times too slow, for no known reason, and Fe(CO)4 with H2, which changes spin, 20,000 times too fast. Its 20 activation energies are off by 7 kJ/mol (42%), which missed. In that order CCSD(T), which lacks that Ti case, is off by 6%, 16%, elevenfold, eightfold and 21%. Four more cases have no calculated rate. Nearly all the rates are of silanes and germanes, and none is of Mo, W, Ru, Rh or Ir, nor of an exchange between centres, a silylation, an addition to an oxo or a transfer of O.", "In 47 random cases with a rate, most of them small, a separate search from other random starts gave one over ten times higher in 1 (2%), by 300,000 times, and over ten times lower in 2.", "DFT refines only the potential's lowest saddle for a stage, unless that fails. "], "molecules": {"Rh(MeCp)(chd)": {"spin": "singlet", "reacting_bonds": ["C–H 1.11 Å, order 0.94"], "charges_e": ["Rh +0.33", "C -0.08"], "dipole_D": 0.48, "symmetry_number": 1}, "CH3": {"spin": "doublet", "dipole_D": 0.0, "symmetry_number": 6}, "Rh(cyclo[CH2CHCHCHCHCH])(MeCp)": {"spin": "doublet", "charges_e": ["Rh +0.30"], "dipole_D": 0.51, "symmetry_number": 1}, "CH4": {"spin": "singlet", "reacting_bonds": ["C–H 1.10 Å, order 1.00"], "dipole_D": 0.0, "symmetry_number": 12}}, "reaction_enthalpy_at_298_K_kJ_mol": {"ωB97M-V": -100.5, "PW6B95-D3(BJ)": -105.9, "PBE0-D3(BJ)": -90.8, "r²SCAN-D4": -85.5, "range": "20.4 kJ/mol, 21% of their mean size", "signs": "agree"}, "of_which_zero_point_kJ_mol": 4.2, "reaction_entropy_at_298_K_J_mol_K": 5.5, "ωB97M-V_reaction_free_energy_at_1_bar_kJ_mol": {"100 °C": -102.4, "200 °C": -102.6, "300 °C": -102.7, "400 °C": -102.7}, "paths": [{"whole_spin": "doublet", "tries": 208, "path": "The lowest found. A lower one may exist.", "stages": [{"saddle_between": "the reactants' complex and the products' complex, by descents on the potential, whose saddle is like this one", "imaginary_mode_cm-1": "1446i", "enthalpy_over_the_free_reactants_at_298_K_kJ_mol": {"ωB97M-V": 31.6, "PW6B95-D3(BJ)": 19.4, "PBE0-D3(BJ)": 14.5, "r²SCAN-D4": 11.8, "range": "19.8 kJ/mol, 102% of their mean size", "signs": "agree"}, "of_which_zero_point_kJ_mol": -3.7, "entropy_at_298_K_J_mol_K": -132.8, "parting": ["C–H 1.26 Å, order 0.59"], "forming": ["C–H 1.46 Å, order 0.45"], "charge_on_the_first_reactants_atoms_e": 0.04, "spin_on_them": 0.43, "structure_Å": "Rh 0.00 0.00 0.00; C -2.05 -1.15 2.31; H -2.19 -1.28 3.40; H -2.90 -0.57 1.93; H -2.09 -2.15 1.84; C -0.75 -0.47 2.02; C -0.53 0.95 1.99; H -1.30 1.71 2.13; C 0.85 1.19 1.74; H 1.33 2.16 1.65; C 1.49 -0.08 1.61; H 2.55 -0.24 1.42; C 0.52 -1.11 1.83; H 0.70 -2.18 1.85; C 0.27 0.73 -1.94; H 0.71 1.72 -2.11; C -1.12 0.57 -1.67; H -1.81 1.42 -1.62; C -1.49 -0.77 -1.30; H -2.49 -0.91 -0.89; C -0.94 -1.94 -2.07; H -1.51 -1.95 -3.19; H -1.22 -2.90 -1.62; C 0.56 -1.79 -2.32; H 1.12 -2.60 -1.82; H 0.79 -1.88 -3.40; C 1.05 -0.46 -1.78; H 2.14 -0.33 -1.77; C -2.08 -1.86 -4.53; H -1.66 -2.72 -5.07; H -1.72 -0.89 -4.89; H -3.16 -1.91 -4.36"}], "lowest_complexes_found": [{"what": "the reactants' complex", "enthalpy_over_the_free_reactants_at_298_K_kJ_mol": {"ωB97M-V": -36.8, "PW6B95-D3(BJ)": -28.1, "PBE0-D3(BJ)": -29.6, "r²SCAN-D4": -24.6, "range": "12.2 kJ/mol, 41% of their mean size", "signs": "agree"}, "entropy_at_298_K_J_mol_K": -133.0, "parting": ["C–H 1.10 Å, order 0.93"], "forming": ["C–H 2.80 Å, order 0.00"], "other_bonds_between_the_two": ["Rh–C 2.05 Å, order 0.99"], "charge_on_the_first_reactants_atoms_e": 0.21, "spin_on_them": 0.95}]}], "rates": {"°C": [100, 200, 300, 400], "log10_rate_constant_cm3_per_molecule_and_s": {"ωB97M-V": [-17.3, -16.5, -15.9, -15.5], "PW6B95-D3(BJ)": [-15.6, -15.2, -14.8, -14.5], "PBE0-D3(BJ)": [-15.0, -14.6, -14.4, -14.2], "r²SCAN-D4": [-14.6, -14.4, -14.1, -14.0], "range": [2.7, 2.1, 1.8, 1.5]}, "ωB97M-V_log10_chance_per_collision": [-8.0, -7.3, -6.8, -6.4], "ωB97M-V_limited_at_300_°C_by": "a saddle", "ωB97M-V_tunnelling_factor_at_the_highest_saddle": [4.2, 2.4, 1.8, 1.5]}, "run_times": ["search over shapes, conformers and spins, with the learned potential OrbMol-v2, 2 runs (27 to 28 atoms): 153 to 198 s each on 16 vCPUs (AMD EPYC, Intel Xeon).", "ωB97X-D3(BJ) relaxations and vibrations, and single points in four functionals, in PySCF, 2 runs (27 to 28 atoms): 5,480 to 13,975 s each on 8 vCPUs (AMD EPYC).", "search over shapes, conformers and spins, with the learned potential OrbMol-v2, 2 runs (4 to 5 atoms): 9 to 13 s each on 4 vCPUs (AMD EPYC, Intel Xeon).", "ωB97X-D3(BJ) relaxations and vibrations, and single points in four functionals, in PySCF, 2 runs (4 to 5 atoms): 15 to 17 s each on 4 vCPUs (AMD EPYC).", "search for a reaction's path, with the learned potential OrbMol-v2, 2 runs (32 atoms): 1,484 to 1,790 s each on 16 vCPUs (AMD EPYC).", "ωB97X-D3(BJ) saddle search and vibrations, and single points in four functionals, in PySCF (32 atoms): 5,221 s on 16 vCPUs (AMD EPYC).", "ωB97X-D3(BJ) relaxation of a complex, its vibrations, and single points in four functionals, in PySCF (32 atoms): 8,306 s on 16 vCPUs (Intel Xeon)."]}